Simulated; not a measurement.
{"series": "Core-level shifts of the host's atoms around a guest on a site of O next to Cl on a site of O in α-Al₂O₃", "what_changes": "the guest and the charge, and with them at times the shape or the kind of site", "about": "These values are gathered from the members' own records, and the series may have further members that aren't given here. A pair of members is compared in the methods that have both. The methods disagree on it if two put it in opposite orders, each by more than any stated margin, and it's otherwise too close to tell if one is within that margin. Signs are counted likewise. A percentage is null where the mean size is within the margin. Agreement between methods doesn't show that they're right.", "quantities": [{"quantity": "the Al 2p shift of the defect's own Al, or else of the one whose bonds it changes most, or if our count of bonds finds none, of the one within 5.5 Å that has the largest initial-state shift, against its own site in the perfect crystal (or, if it's on none, the mean of the sites), in eV", "methods_and_checks": ["Each is a ΔSCF shift in VASP, with a whole core hole, on r²SCAN's structure in a cell of 190 sites, and is positive for a higher binding energy. A small v is a vacancy. This method missed its lab check: r²SCAN's shifts of hosts' atoms were a mean 56% off those measured for the same bonds at surfaces, at interfaces and in films, mostly too large at charged defects and too small at neutral ones, and its shifts of guests were 89% off. That of Si–H in silicon had the wrong sign, and no metal's line was checked. In our tests on a few gas molecules, the frozen core of this PAW file for Al put two Al 2p shifts a mean 0.15 eV (12%) off all-electron ΔSCF's in PySCF."], "members": [{"member": "C_O–Cl_O(+1)", "note": "The Al is on or near a site of its own, 2.0 Å from the nearest part of the defect, and has 3 O at 1.74 to 1.80 Å, 1 C at 2.03 Å and 1 Cl at 2.16 Å.", "r²SCAN": 0.0, "HSE06": 0.04, "PBEsol": 0.01}, {"member": "Cl_O–Cl_O(+2)", "note": "The Al is on or near a site of its own, 2.3 Å from the nearest part of the defect, and has 4 O at 1.79 to 1.94 Å and 2 Cl at 2.27 to 2.29 Å.", "r²SCAN": 0.64, "HSE06": 0.65, "PBEsol": 0.62}, {"member": "Cl_O–Cl_O(0)", "note": "The Al is on or near a site of its own, 2.3 Å from the nearest part of the defect, and has 4 O at 1.78 to 1.93 Å and 2 Cl at 2.28 to 2.30 Å. Another Al's initial-state shift in r²SCAN is the other way, -1.72 eV against this one's +0.34. With the hole the lowest empty level lies only 0.14 eV in r²SCAN and 0.15 eV in PBEsol above the highest filled one, at this k-point, and the far atoms feel only part of the charge that they do of a hole in the perfect crystal (69% in PBEsol). So some charge may have fallen towards that hole, or another final state may lie close by, and this shift is less sure.", "r²SCAN": 0.18, "HSE06": 0.23, "PBEsol": 0.13}], "agreement": {"margin": 0.1, "all methods": {"on_each_member's_sign": {"agree": 2, "disagree": 0, "too_close_to_tell": 1}, "on_each_pair's_order": {"agree": 3, "disagree": 0}}, "HSE06 against r²SCAN": {"on_each_member's_sign": {"agree": 2, "disagree": 0, "too_close_to_tell": 1}, "on_each_pair's_order": {"agree": 3, "disagree": 0}, "mean_difference": 0.0333, "mean_absolute_difference_as_percent_of_the_mean_size": 12.2, "mean_absolute_difference_in_changes_between_members_as_percent_of_their_mean_size": 6.2}, "PBEsol against r²SCAN": {"on_each_member's_sign": {"agree": 2, "disagree": 0, "too_close_to_tell": 1}, "on_each_pair's_order": {"agree": 3, "disagree": 0}, "mean_difference": -0.02, "mean_absolute_difference_as_percent_of_the_mean_size": 9.8, "mean_absolute_difference_in_changes_between_members_as_percent_of_their_mean_size": 9.4}}}, {"quantity": "the O 1s shift of any O that is bonded to H, or else of the defect's own O, or else of the one whose bonds it changes most, or if our count of bonds finds none, of the one within 5.5 Å that has the largest initial-state shift, against its own site in the perfect crystal (or, if it's on none, the mean of the sites), in eV", "methods_and_checks": ["Each is a ΔSCF shift in VASP, with a whole core hole, on r²SCAN's structure in a cell of 190 sites, and is positive for a higher binding energy. A small v is a vacancy. This method missed its lab check: r²SCAN's shifts of hosts' atoms were a mean 56% off those measured for the same bonds at surfaces, at interfaces and in films, mostly too large at charged defects and too small at neutral ones, and its shifts of guests were 89% off. That of Si–H in silicon had the wrong sign, and no metal's line was checked."], "members": [{"member": "Cl_O–Cl_O(+2)", "note": "The O is on or near a site of its own, 2.2 Å from the nearest part of the defect, and has 3 Al at 1.78 to 1.90 Å. Another O's initial-state shift in r²SCAN is the other way, +1.35 eV against this one's -0.43.", "r²SCAN": -0.44, "HSE06": -0.43, "PBEsol": -0.4}, {"member": "Cl_O–Cl_O(0)", "note": "The O is on or near a site of its own, 2.2 Å from the nearest part of the defect, and has 3 Al at 1.78 to 1.91 Å.", "r²SCAN": -0.93, "HSE06": -0.92, "PBEsol": -0.9}], "agreement": {"margin": 0.1, "all methods": {"on_each_member's_sign": {"agree": 2, "disagree": 0}, "on_each_pair's_order": {"agree": 1, "disagree": 0}}, "HSE06 against r²SCAN": {"on_each_member's_sign": {"agree": 2, "disagree": 0}, "on_each_pair's_order": {"agree": 1, "disagree": 0}, "mean_difference": 0.01, "mean_absolute_difference_as_percent_of_the_mean_size": 1.5, "mean_absolute_difference_in_changes_between_members_as_percent_of_their_mean_size": 0.0}, "PBEsol against r²SCAN": {"on_each_member's_sign": {"agree": 2, "disagree": 0}, "on_each_pair's_order": {"agree": 1, "disagree": 0}, "mean_difference": 0.035, "mean_absolute_difference_as_percent_of_the_mean_size": 5.1, "mean_absolute_difference_in_changes_between_members_as_percent_of_their_mean_size": 2.0}}}]}